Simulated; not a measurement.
{"title": "A molecule breaks one of a surface atom's bonds (the etchant: Cl₂; the proton's relay: none; the surface: diamond(100)-(2×1), with one H on each dimer atom; the site: 1; the bond: to *C (a back bond); the atom's end groups: H; the atom's bonds to the solid: 3)", "sort": "a molecule breaks one of a surface atom's bonds", "series": [{"series": "A molecule breaks one of a surface atom's bonds (the proton's relay: none; the surface: diamond(100)-(2×1), with one H on each dimer atom; the site: 1; the bond: to *C (a back bond); the atom's end groups: H; the atom's bonds to the solid: 3)", "what_changes": "the etchant", "here": "Cl₂"}, {"series": "A molecule breaks one of a surface atom's bonds (the etchant: Cl₂; the proton's relay: none; the surface: diamond(100)-(2×1), with one H on each dimer atom; the site: 1; the atom's end groups: H; the atom's bonds to the solid: 3; the kind of bond: one to the solid)", "what_changes": "the bond", "here": "to *C (a back bond)"}, {"series": "A molecule breaks one of a surface atom's bonds (the etchant: Cl₂; the proton's relay: none; the atom's end groups: H; the atom's bonds to the solid: 3; the kind of bond: one to the solid)", "what_changes": "the surface and its site, and where an atom has unlike bonds the one that breaks", "here": "diamond(100)-(2×1), with one H on each dimer atom; site 1; (*C)₂(*CH)CH; bond to *C (a back bond)"}], "method": "The structures were to be converged with r²SCAN+rVV10 on a slab, in the DFT code, after any search for them with a learned potential.", "no_result": "The path has a hump, at which no saddle was found. Nor did the potential find a product that holds together.", "run_times": ["search for the step's paths with the learned potential PET-MAD and D3(BJ), 2 runs (162 atoms): 2,909 to 9,235 s each on 16 vCPUs (AMD EPYC, Intel Xeon).", "starts for a second search with the learned potential PET-MAD and D3(BJ), 2 runs (162 atoms): 268 to 435 s each on 8 vCPUs (AMD EPYC).", "searches for saddles and their ends with a learned potential, and not DFT, 2 runs (162 atoms): 123 to 336 s each on one shared H100.", "r²SCAN+rVV10 relaxation, with the learned potential PET-MAD choosing the steps, 10 runs (160 to 162 atoms): 56 to 465 s each on 16 vCPUs (AMD EPYC, AMD EPYC 9755, Intel Xeon, Intel Xeon 6975P-C).", "r²SCAN+rVV10 single point, with a search for lower electronic states, 10 runs (160 to 162 atoms): 111 to 402 s each on 16 vCPUs (AMD EPYC 9755, Intel Xeon, Intel Xeon 6975P-C, Intel Xeon Platinum 8488C).", "r²SCAN+rVV10 relaxation of a molecule in the DFT code, with the learned potential PET-MAD choosing the steps (2 atoms): 10 s on 8 vCPUs (AMD EPYC).", "r²SCAN+rVV10 single point of a molecule in the DFT code, with a search for lower electronic states (2 atoms): 13 s on 8 vCPUs (AMD EPYC).", "r²SCAN+rVV10 search for saddles and their ends in the DFT code, with the learned potential PET-MAD choosing the steps, 2 runs (162 atoms): 17,191 to 28,975 s each on 16 vCPUs (Intel Xeon, Intel Xeon Platinum 8259CL).", "search for the lowest product with the learned potential PET-MAD and D3(BJ), 2 runs (162 atoms): 618 to 673 s each on 16 vCPUs (AMD EPYC).", "single points on a second search's paths with the learned potential PET-MAD and D3(BJ) (162 atoms): 57 s on 4 vCPUs (Intel Xeon).", "rev-vdW-DF2 single point of a molecule in the DFT code, with a search for lower electronic states (2 atoms): 9 s on 8 vCPUs (AMD EPYC).", "RPBE single point of a molecule in the DFT code, with a search for lower electronic states (2 atoms): 5 s on 8 vCPUs (AMD EPYC).", "HSE06-D3(BJ) single point of a molecule in the DFT code, with a search for lower electronic states (2 atoms): 9 s on 8 vCPUs (AMD EPYC).", "rev-vdW-DF2 single point, with a search for lower electronic states, 3 runs (160 to 162 atoms): 104 to 187 s each on 16 vCPUs (AMD EPYC 9755, Intel Xeon Platinum 8488C).", "RPBE single point, with a search for lower electronic states, 3 runs (160 to 162 atoms): 89 to 150 s each on 16 vCPUs (AMD EPYC 9755, Intel Xeon, Intel Xeon 6975P-C).", "HSE06-D3(BJ) single point, with a search for lower electronic states, 3 runs (160 to 162 atoms): 16 to 25 s each on one H100.", "r²SCAN+rVV10 force constants by finite differences in the DFT code, 3 runs (160 to 162 atoms): 691 to 2,255 s each on 16 vCPUs (AMD EPYC 9755, Intel Xeon 6975P-C).", "r²SCAN+rVV10 force constants by finite differences in the DFT code (2 atoms): 23 s on 8 vCPUs (AMD EPYC).", "search for open lines to the bond with the learned potential PET-MAD and D3(BJ) (162 atoms): 621 s on 16 vCPUs (Intel Xeon)."]}